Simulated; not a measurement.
{"material": "Pbcn V₂C(010) on I-42d CuInS₂(101)", "family": "metals on semiconductors and insulators", "design": {"substrate": "CuInS2", "film": "V2C", "fit": 1}, "method": "One abrupt interface between two stoichiometric slabs in vacuum, at 0 K, with the film strained to the substrate. Indices are on the axes of each space group's standard setting. Each crystal was relaxed beforehand in r²SCAN+rVV10 in VASP. The learned potential PET-MAD ranked its faces and endings, and with D3 chose the arrangement, and but for magnetic metals and some other magnets set the film's thinning and inner displacements and each slab's far face, which DFT holds as they are. r²SCAN+rVV10 in our DFT code (PAW, 480 eV, dipole correction) relaxed up to 6 Å on each side of the interface, and the same atoms of each slab alone, for up to three pairs of endings. The values are those of the pair with the highest work of separation less the cost of its two cuts, which is the potential's less what the bare slabs gain in DFT. Band edges are those of the unstrained bulk crystals in HSE06, plus any spin–orbit shift from r²SCAN in VASP, lined up by the atoms' potentials in each slab's middle, and followed to the interface along any field there.", "check_against_measurements": {"summary": "The barriers were compared with published measurements on 249 pairs, whatever face was measured and with a pair's two barriers related by its measured gap, and were 0.45 eV off for electrons and 0.53 for holes (root mean square), with the largest misses on wide gaps. Their differences between two substrates under one metal beat predicting none, though for electrons only narrowly without the gaps of over 5 eV, but those between two metals on one substrate didn't: they were 0.44 eV off against 0.38, though 70% of those measured at 0.2 eV or more had the right sign. The works were compared with those of 62 pairs, mostly from liquid drops on ceramics or glass and then raised by 28% (the median by which the solid metals' calculated surface energies exceed their liquids' measured surface tensions), and were 0.76 J/m² too high on average, most of all on nitrides, SiC and diamond, and their differences were worse than predicting none (1.04 against 0.54 J/m²). The dipole is unchecked. Where two metals' barriers were calculated to differ by 0.65 eV or more, the measured difference was typically a third of that, so a ranking of metals is the calculation's, and may not hold in real contacts. The 25 electron barriers that were calculated at 0.6 eV or less, with 1.5 eV or more for holes, were 0.5 eV too low on average. About a fifth of the library was added after this comparison: most of its magnets, ordered alloys and semimetals, every crystal of over 24 atoms, and those with Pr, Nd or a noble gas. Eleven electron barriers with those metals, seven of them Cr's, were then 0.77 eV off, or 0.43 without Cr on BN, which was 2.2 eV too low. Three more were stopped unfinished.", "properties": {"electron barrier": {"bar": "missed, with an error in a change of substrate of 0.63 eV, against a bar of 0.40 and 1.31 for predicting no change", "least_change_taken_as_resolved": "0.65 eV"}, "hole barrier": {"bar": "missed, with an error in a change of substrate of 0.80 eV, against a bar of 0.40 and 1.71 for predicting no change", "least_change_taken_as_resolved": "0.8 eV"}}, "failed": {"a barrier's change between two metals on one substrate": "an error of 0.44 eV, against a bar of 0.40 and 0.38 for predicting no change", "work of separation": "an error in a change of 1.04 J/m², against a bar of 0.45 and 0.54 for predicting no change"}}, "known_limit": "Against measurements of liquid metals on crystals with a gap, this method's works of separation did worse than predicting no change. They are those of ideal, clean faces, and can be many times the measured ones, above all on diamond, SiC and nitrides. Our DFT code often warns that a k-mesh, which is shifted off Γ, lacks the crystal's symmetry. For 107 bulk crystals with that warning, the HSE06 gaps were within 0.1 eV of VASP's. Its effect on the slabs is untested.", "warnings": ["Nothing tests how far the two crystals would react in time, or whether this interface could be grown. Other faces, endings or oxygen contents can give very different values."], "caution": "Some of these results are doubtful; see the notes after them.", "substrate": {"formula": "CuInS2", "space_group": "I-42d", "lattice_lengths_A": [5.497, 5.497, 11.102], "face": "(101)", "cells_in_the_ending": 1, "outer_planes_before_relaxing": "Cu, S at 0.6 Å, Cu at 1.2 Å, S at 1.7 Å", "on_the_relaxed_bare_face": "each element's outermost atom lies at a depth of 0.0 Å for S, 0.6 Å for Cu and 2.1 Å for In", "hse06_gap_eV": 1.19, "r2scan_rvv10_gap_without_spin_orbit_coupling_eV": 0.36, "spin_orbit_coupling_included": true, "bare_ionisation_energy_eV": 5.9, "bare_electron_affinity_eV": 4.71}, "film": {"formula": "V2C", "space_group": "Pbcn", "lattice_lengths_A": [4.504, 5.737, 4.997], "face": "(010)", "cells_in_the_ending": 1, "outer_planes_before_relaxing": "V₂C, V₂C at 1.4 Å, V₂C at 2.9 Å", "on_the_relaxed_bare_face": "each element's outermost atom lies at a depth of 0.0 Å for C and 0.0 Å for V", "note": "The lattice lengths are the unstrained crystal's, and the bare levels the strained film's.", "bare_work_function_eV": 3.61}, "fit": "3 cells of V₂C(010) on 2 of CuInS₂(101), with [101] along [11-1], in 68.1 Å² and 170 atoms; the film is strained by +0.8% and +0.1% in the plane and −0.3% along its normal", "values": {"electron_barrier_eV": 0.21, "hole_barrier_eV": 0.98, "work_of_separation_J_per_m2": 2.75, "shortest_distance_across_A": 1.9, "interface_dipole_eV": -1.31}, "standard_errors": {"electron_barrier_eV": 0.2, "hole_barrier_eV": 0.2, "interface_dipole_eV": 0.2}, "definitions": {"electron_barrier_eV": "The substrate's conduction edge less the Fermi level.", "hole_barrier_eV": "The Fermi level less the substrate's valence edge.", "work_of_separation_J_per_m2": "The energy to part the interface into two relaxed slabs, with the film still strained.", "shortest_distance_across_A": "The shortest distance between an atom of the substrate and one of the film.", "interface_dipole_eV": "How far joining raises the film's levels against the substrate's, from where a common vacuum level puts them.", "standard_errors": "Rough allowances for tied endings, a field in a slab, charge in r²SCAN's bands or a semimetal's gap on the k-mesh. They aren't statistical, and leave out the method's own error."}, "search": ["the learned potential PET-MAD, with D3's dispersion, relaxed 32 placings of 4 pairs of endings, and has a work of separation of 2.97 J/m² for this one", "CuInS₂ ends, before relaxing and in one cell of its face, in Cu, S at 0.6 Å, Cu at 1.2 Å, S at 1.7 Å", "V₂C ends, before relaxing and in one cell of its face, in V₂C, V₂C at 1.4 Å, V₂C at 2.9 Å"], "other_endings": ["in the same DFT with V₂C ending in V₂C, V₂C at 1.5 Å, V₂C at 2.9 Å, which ranks 0.13 J/m² behind: electron barrier 0.33 eV, hole barrier 0.86 eV, dipole −1.27 eV and work of separation 2.54 J/m², with a bare work function of 3.77 eV for V₂C and C–Cu nearest across (its joined cell's furthest atom, of S, moved 1.95 Å; less sure, for a rearranged joined cell and the start of a reaction or of mixing)", "in the same DFT with CuInS₂ ending in S, In at 0.8 Å, S at 1.4 Å, In at 2.0 Å, which ranks 0.59 J/m² behind: electron barrier 0.30 eV, hole barrier 0.88 eV, dipole −1.49 eV and work of separation 2.16 J/m², with a bare ionisation energy of 5.98 eV for CuInS₂ and V–S nearest across (its joined cell's furthest atom, of S, moved 0.73 Å)"], "bonding": "shortest distance across 1.90 Å (C–Cu, the film's atom first); contacts within 1.17 times their covalent radii and 0.7 Å of both atoms' shortest: C–Cu 5.9 per nm² at 1.90–1.97 Å, V–S 13.2 per nm² at 2.20–2.86 Å", "structure": {"cell_A": [[-2.749, 6.194, 0.0], [-8.246, -6.194, 0.0], [0.0, 0.0, 51.2]], "symbols": "S In S In S Cu S Cu S In S In S Cu S Cu S In S In S Cu S Cu S In S In S Cu S Cu S In S In S Cu S Cu S In S In S Cu S Cu S In S In S Cu S Cu S In S In S Cu S Cu S In S In S Cu S Cu S In S In S Cu S Cu C V V V V C C V V V V C C V V V V C C V V V V C C V V V V C C V V V V C C V V V V C C V V V V C C V V V V C C V V V V C C V V V V C C V V V V C C V V V V C C V V V V C C V V V V C", "substrate_atoms": 80, "positions_from_the_learned_potential_A": [[-6.89, -0.53, 6.77], [-2.36, 1.22, 8.05], [-9.38, -2.91, 7.97], [-2.73, 5.02, 8.63], [-4.23, 0.83, 9.55], [-8.35, -3.52, 9.91], [-7.01, -1.73, 10.55], [-2.73, 0.12, 11.15], [-1.39, 1.92, 11.66], [-2.75, 3.85, 12.41], [-9.46, -0.49, 13.03], [-8.25, -4.83, 13.64], [-6.87, -2.91, 14.4], [-8.25, -1.12, 14.88], [-1.53, 0.73, 15.49], [-2.75, 2.58, 16.11], [-9.62, -1.83, 16.58], [-8.25, -6.1, 17.34], [-3.96, 1.95, 17.95], [-8.25, -2.39, 18.57], [-6.87, -0.47, 19.33], [-2.75, 1.32, 19.8], [-1.53, 3.17, 20.42], [-2.75, 5.02, 21.03], [-4.12, 0.61, 21.51], [-8.25, -3.66, 22.27], [-6.71, -1.81, 22.88], [-2.75, 0.05, 23.5], [-1.37, 1.97, 24.26], [-2.75, 3.76, 24.73], [-9.78, -0.59, 25.34], [-8.28, -4.97, 25.99], [-4.23, 3.03, 26.22], [-8.22, -1.14, 27.2], [-1.28, 0.33, 27.98], [-2.68, 2.31, 27.93], [-9.85, -1.93, 28.9], [-6.37, 1.63, 30.21], [-4.21, 2.08, 29.91], [-8.31, -2.55, 30.4], [-1.4, -0.53, 6.77], [-7.86, 1.22, 8.05], [-3.89, -2.91, 7.97], [-5.48, -1.18, 8.63], [-9.73, 0.83, 9.55], [-5.6, 2.67, 9.91], [-4.26, 4.46, 10.55], [-8.23, 0.12, 11.15], [-6.89, 1.92, 11.66], [-5.5, -2.34, 12.41], [-3.96, -0.49, 13.03], [-5.5, 1.36, 13.64], [-4.12, 3.29, 14.4], [-2.75, -1.12, 14.88], [-7.03, 0.73, 15.49], [-5.5, -3.61, 16.11], [-4.12, -1.83, 16.58], [-5.5, 0.1, 17.34], [-6.71, -4.24, 17.95], [-5.5, 3.8, 18.57], [-1.37, -0.47, 19.33], [-8.25, 1.32, 19.8], [-4.28, -3.02, 20.42], [-5.5, -1.17, 21.03], [-9.62, 0.61, 21.51], [-5.5, 2.54, 22.27], [-3.96, 4.39, 22.88], [-8.25, 0.05, 23.5], [-6.87, 1.97, 24.26], [-5.5, -2.44, 24.73], [-4.28, -0.59, 25.34], [-5.58, 1.17, 26.01], [-6.95, -3.16, 26.41], [-2.94, -1.43, 27.35], [-6.73, 0.69, 27.92], [-4.97, -3.23, 27.92], [-6.32, -1.97, 29.81], [-1.66, -0.25, 30.25], [-9.79, 0.66, 30.45], [-4.11, -1.92, 30.25], [-3.45, 4.15, 44.43], [-4.34, -1.65, 44.29], [-6.23, 1.68, 44.3], [-3.95, 0.76, 43.09], [-4.78, 3.4, 43.09], [-2.99, -1.02, 43.02], [-4.37, 2.08, 41.59], [-6.32, 1.68, 41.54], [-4.24, -1.65, 41.54], [-4.7, 3.49, 40.21], [-4.03, 0.67, 40.21], [-6.66, 3.11, 40.16], [-3.45, 4.15, 38.76], [-4.24, -1.7, 38.7], [-6.32, 1.74, 38.71], [-4.03, 0.71, 37.36], [-4.7, 3.46, 37.36], [-2.99, -1.01, 37.3], [-4.37, 2.09, 35.91], [-6.32, 1.71, 35.85], [-4.24, -1.68, 35.85], [-4.7, 3.52, 34.51], [-4.02, 0.65, 34.54], [-6.65, 3.12, 34.45], [-3.45, 4.17, 33.01], [-4.26, -1.75, 32.96], [-6.21, 1.77, 32.98], [-3.97, 0.7, 31.72], [-4.72, 3.49, 31.66], [-2.97, -0.99, 31.51], [-5.28, 0.02, 44.43], [-8.92, 0.42, 44.29], [-8.07, -2.45, 44.3], [-5.78, -3.36, 43.09], [-6.61, -0.73, 43.09], [-7.57, 1.05, 43.02], [-6.2, -2.05, 41.59], [-8.16, -2.45, 41.54], [-8.82, 0.42, 41.54], [-6.53, -0.63, 40.21], [-5.86, -3.46, 40.21], [-8.49, -1.01, 40.16], [-5.28, 0.02, 38.76], [-8.83, 0.36, 38.7], [-8.15, -2.39, 38.71], [-5.86, -3.42, 37.36], [-6.53, -0.67, 37.36], [-7.57, 1.05, 37.3], [-6.2, -2.05, 35.9], [-8.16, -2.41, 35.86], [-8.81, 0.4, 35.84], [-6.53, -0.62, 34.52], [-5.85, -3.47, 34.51], [-8.5, -1.0, 34.45], [-5.25, -0.0, 33.07], [-8.89, 0.28, 32.9], [-8.06, -2.35, 33.03], [-5.9, -3.58, 31.59], [-6.51, -0.7, 31.73], [-7.48, 0.99, 31.67], [-7.11, -4.11, 44.43], [-2.51, 2.48, 44.29], [-1.65, -0.39, 44.3], [-10.37, -1.3, 43.09], [-8.44, -4.86, 43.09], [-9.4, -3.08, 43.02], [-10.78, 0.02, 41.59], [-1.74, -0.38, 41.54], [-2.41, 2.48, 41.54], [-8.37, -4.76, 40.21], [-2.2, 4.8, 40.21], [-2.08, 1.05, 40.16], [-7.11, -4.11, 38.76], [-2.41, 2.42, 38.7], [-1.74, -0.32, 38.71], [-2.2, 4.84, 37.36], [-8.37, -4.8, 37.36], [-9.41, -3.08, 37.3], [-10.77, 0.01, 35.91], [-1.74, -0.36, 35.86], [-2.41, 2.46, 35.86], [-8.37, -4.75, 34.57], [-2.21, 4.8, 34.5], [-2.07, 1.04, 34.48], [-7.1, -4.13, 33.1], [-2.54, 2.4, 33.04], [-1.72, -0.3, 32.98], [-2.15, 4.81, 31.61], [-8.51, -4.78, 31.9], [-9.47, -3.12, 31.79]], "relaxed_positions_A": [[-6.89, -0.53, 6.77], [-2.36, 1.22, 8.05], [-9.38, -2.91, 7.97], [-2.73, 5.02, 8.63], [-4.23, 0.83, 9.55], [-8.35, -3.52, 9.91], [-7.01, -1.73, 10.55], [-2.73, 0.12, 11.15], [-1.39, 1.92, 11.66], [-2.75, 3.85, 12.41], [-9.46, -0.49, 13.03], [-8.25, -4.83, 13.64], [-6.87, -2.91, 14.4], [-8.25, -1.12, 14.88], [-1.53, 0.73, 15.49], [-2.75, 2.58, 16.11], [-9.62, -1.83, 16.58], [-8.25, -6.1, 17.34], [-3.96, 1.95, 17.95], [-8.25, -2.39, 18.57], [-6.87, -0.47, 19.33], [-2.75, 1.32, 19.8], [-1.53, 3.17, 20.42], [-2.75, 5.02, 21.03], [-4.12, 0.61, 21.51], [-8.25, -3.66, 22.27], [-6.71, -1.81, 22.88], [-2.75, 0.05, 23.5], [-1.37, 1.97, 24.26], [-2.75, 3.76, 24.73], [-9.78, -0.59, 25.34], [-8.25, -4.96, 25.99], [-4.23, 3.06, 26.25], [-8.21, -1.14, 27.2], [-1.26, 0.35, 28.01], [-2.66, 2.33, 27.92], [-9.83, -1.92, 28.92], [-6.35, 1.64, 30.25], [-4.19, 2.08, 29.91], [-8.3, -2.53, 30.44], [-1.4, -0.53, 6.77], [-7.86, 1.22, 8.05], [-3.89, -2.91, 7.97], [-5.48, -1.18, 8.63], [-9.73, 0.83, 9.55], [-5.6, 2.67, 9.91], [-4.26, 4.46, 10.55], [-8.23, 0.12, 11.15], [-6.89, 1.92, 11.66], [-5.5, -2.34, 12.41], [-3.96, -0.49, 13.03], [-5.5, 1.36, 13.64], [-4.12, 3.29, 14.4], [-2.75, -1.12, 14.88], [-7.03, 0.73, 15.49], [-5.5, -3.61, 16.11], [-4.12, -1.83, 16.58], [-5.5, 0.1, 17.34], [-6.71, -4.24, 17.95], [-5.5, 3.8, 18.57], [-1.37, -0.47, 19.33], [-8.25, 1.32, 19.8], [-4.28, -3.02, 20.42], [-5.5, -1.17, 21.03], [-9.62, 0.61, 21.51], [-5.5, 2.54, 22.27], [-3.96, 4.39, 22.88], [-8.25, 0.05, 23.5], [-6.87, 1.97, 24.26], [-5.5, -2.44, 24.73], [-4.28, -0.59, 25.34], [-5.54, 1.2, 25.99], [-6.92, -3.15, 26.45], [-2.96, -1.38, 27.39], [-6.69, 0.68, 27.9], [-4.95, -3.26, 28.0], [-6.33, -1.93, 29.82], [-1.71, -0.25, 30.26], [-9.74, 0.64, 30.49], [-4.11, -1.94, 30.27], [-3.45, 4.15, 44.46], [-4.34, -1.64, 44.32], [-6.24, 1.68, 44.33], [-3.96, 0.77, 43.12], [-4.78, 3.4, 43.12], [-3.0, -1.01, 43.05], [-4.37, 2.09, 41.62], [-6.33, 1.69, 41.57], [-4.25, -1.65, 41.57], [-4.71, 3.5, 40.24], [-4.04, 0.68, 40.24], [-6.66, 3.12, 40.19], [-3.46, 4.15, 38.79], [-4.25, -1.7, 38.73], [-6.32, 1.74, 38.74], [-4.03, 0.71, 37.39], [-4.71, 3.46, 37.39], [-3.0, -1.01, 37.33], [-4.37, 2.09, 35.92], [-6.33, 1.71, 35.88], [-4.24, -1.67, 35.88], [-4.7, 3.52, 34.54], [-4.03, 0.65, 34.56], [-6.65, 3.12, 34.48], [-3.47, 4.17, 33.02], [-4.28, -1.75, 33.0], [-6.21, 1.78, 33.0], [-4.02, 0.67, 31.7], [-4.74, 3.48, 31.66], [-2.99, -1.0, 31.56], [-5.29, 0.02, 44.46], [-8.92, 0.42, 44.32], [-8.07, -2.45, 44.33], [-5.79, -3.36, 43.12], [-6.62, -0.73, 43.12], [-7.58, 1.05, 43.05], [-6.21, -2.04, 41.62], [-8.16, -2.44, 41.57], [-8.83, 0.42, 41.57], [-6.54, -0.63, 40.24], [-5.87, -3.45, 40.24], [-8.49, -1.01, 40.19], [-5.29, 0.02, 38.79], [-8.83, 0.36, 38.73], [-8.16, -2.38, 38.74], [-5.87, -3.42, 37.39], [-6.54, -0.67, 37.39], [-7.58, 1.05, 37.33], [-6.2, -2.05, 35.92], [-8.18, -2.41, 35.87], [-8.81, 0.4, 35.86], [-6.52, -0.63, 34.55], [-5.86, -3.47, 34.53], [-8.5, -0.99, 34.47], [-5.25, 0.01, 33.09], [-8.86, 0.29, 32.92], [-8.07, -2.36, 33.06], [-5.87, -3.56, 31.6], [-6.5, -0.71, 31.75], [-7.46, 1.0, 31.69], [-7.12, -4.11, 44.46], [-2.51, 2.49, 44.32], [-1.66, -0.39, 44.33], [-10.37, -1.3, 43.12], [-8.45, -4.86, 43.12], [-9.41, -3.08, 43.05], [-10.79, 0.02, 41.62], [-1.75, -0.38, 41.57], [-2.42, 2.48, 41.57], [-8.37, -4.76, 40.24], [-2.21, 4.81, 40.24], [-2.08, 1.05, 40.19], [-7.12, -4.11, 38.79], [-2.42, 2.43, 38.73], [-1.74, -0.32, 38.74], [-2.2, 4.84, 37.39], [-8.37, -4.8, 37.39], [-9.41, -3.08, 37.33], [-10.78, 0.02, 35.92], [-1.75, -0.37, 35.88], [-2.41, 2.48, 35.87], [-8.37, -4.76, 34.56], [-2.23, 4.81, 34.52], [-2.08, 1.04, 34.5], [-7.08, -4.12, 33.1], [-2.55, 2.41, 33.06], [-1.73, -0.29, 32.99], [-2.16, 4.82, 31.66], [-8.5, -4.8, 31.9], [-9.47, -3.11, 31.83]], "largest_force_eV_per_A": 0.024}, "notes_on_the_results": {"warnings": ["The Fermi level has reached r²SCAN's own conduction band, whose carriers hold it back, so the barriers are less sure. The edges are read just behind the relaxed atoms.", "The joined cell has rearranged, moving an atom of S in CuInS₂ by 2.3 Å, and another search could end elsewhere.", "The crystals have begun to react or mix, and the values include that. These atoms have lost at least half of their shortest bonds to their own crystal, and are bonded to the other: 2 Cu of CuInS₂ (from S to C) and 1 S of CuInS₂ (from Cu to V)."]}, "run_times": ["structure search with the learned potential PET-MAD and D3 (170 atoms): 467 s on 16 vCPUs (AMD EPYC).", "r²SCAN+rVV10 potentials and edges of a bulk crystal in our DFT code (8 atoms): 5 s on 16 vCPUs (AMD EPYC).", "HSE06 band edges of a bulk crystal in our DFT code (8 atoms): 9 s on 16 vCPUs (AMD EPYC).", "r²SCAN+rVV10 relaxation of a slab in our DFT code, 7 runs (80 to 170 atoms): 103 to 1,706 s each on 16 vCPUs (Intel Xeon).", "r²SCAN+rVV10 single point of a slab in our DFT code, 3 runs (170 atoms): 335 to 515 s each on 60 vCPUs (AMD EPYC, Intel Xeon).", "r²SCAN+rVV10 single point of a slab in our DFT code, 4 runs (80 to 90 atoms): 77 to 172 s each on 16 vCPUs (Intel Xeon)."]}